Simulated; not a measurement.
{"formula": "CuCo4GaS8", "space_group": "F-43m", "property": "Bader charges", "method": {"name": "r²SCAN, with Bader's analysis of the density", "program": "our DFT code", "known_error": "In our tests on over 100 crystals, our DFT code's and VASP's mean charges of an element differed by 0.01 e in the median, and by about 0.3 e at most, in perchlorates, where our DFT code's match a calculation with all the electrons."}, "notes": ["Sites are numbered by element in the order of the structure's list, and are given only where an element's atoms differ by 0.05 e or more.", "A Bader charge is not an oxidation state: in a salt it's usually smaller, and in an alloy it also counts how the atoms share the space.", "Our own script averages the atoms' charges, and gives any maximum of the density on a bond between two like atoms of a non-metal or metalloid to those atoms.", "The remaining notes are on the crystal's structure and ground state.", "r²SCAN puts Cu's and Ag's filled d levels too high, so such a compound's gap is typically 0.6 to 1.1 eV too narrow, and can close."], "structure": {"cell": {"a": 9.534}, "sites": [["Cu", "4a", 0, 0, 0], ["Co", "16e", 0.6277, 0.6277, 0.6277], ["Ga", "4c", 0.25, 0.25, 0.25], ["S", "16e", 0.3886, 0.3886, 0.3886], ["S", "16e", 0.8615, 0.8615, 0.8615]], "relaxed_in": "r²SCAN", "starting_structure": "a guess, made by putting other elements into another crystal's structure, and relaxing or resizing it with learned potentials"}, "values": {"mean_charges_e": {"Cu": 0.57, "Co": 0.82, "Ga": 1.26, "S": -0.64}, "charges_of_unlike_sites_e": {"S1": -0.7, "S2": -0.57}, "mean_basin_volumes_Å3": {"Cu": 13.9, "Co": 9.1, "Ga": 12.8, "S": 19.2}}, "ground_state": {"method": "r²SCAN", "program": "our DFT code", "energy_above_hull_meV_per_atom": 0, "magnetic_order": "none"}, "run_times": {"this_property": ["Our DFT code, r²SCAN single point with Bader charges (14 atoms, 6×6×6 k-mesh): 27 s on 4 vCPUs (AMD EPYC)."]}}